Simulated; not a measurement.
{"formula": "Y4Al", "space_group": "I4/m", "property": "a calculation that gave no result", "of": {"calculation": "magnetocrystalline anisotropy", "settings": {"functional": "r2SCAN", "self-consistent": false}}, "method": {"name": "magnetocrystalline anisotropy, for the crystal as relaxed in r²SCAN", "program": "dft"}, "notes": ["The remaining notes are on the crystal's structure and ground state.", "r²SCAN can give a metal moments that are too large, or that the real one lacks, and can choose the wrong order."], "caution": "The crystal's structure or ground state is in some doubt; see the notes after the results.", "structure": {"cell": {"a": 9.018, "c": 3.68}, "sites": [["Y", "8h", 0.233, 0.4183, 0], ["Al", "2a", 0, 0, 0]], "relaxed_in": "r²SCAN", "starting_structure": "a guess, made by putting other elements into a known structure and scaling its cell"}, "ground_state": {"method": "r²SCAN", "program": "dft", "energy_above_hull_meV_per_atom": 36, "magnetic_order": "antiferromagnetic"}, "notes_on_the_results": {"notes": ["The anisotropy is not settled, since the spins' response to spin–orbit coupling could not be solved.", "The remaining notes are on the crystal's structure and ground state.", "The crystal's relaxation moved far from the starting structure."]}, "run_times": {"this_calculation": ["r²SCAN single point with force-theorem magnetic anisotropy, stopped by an error, 2 runs (10 atoms, 162 k-points, spin-polarised): 71 s to 2.8 min each on 16 vCPUs."]}}